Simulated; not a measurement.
{"capacitor": "A film of polar (Pca2₁) Hf₀.₅Zr₀.₅O₂ (001), 8 cation planes thick, at the polar bulk's lattice, between Si-ended WSi₂(001) electrodes, polarised upwards, with one O moved from the film's outermost layer into the electrode at the bottom face", "model": "It's a periodic stack at 0 K, which starts as one domain with abrupt, coherent interfaces, though the search may move their outermost anions. One slab of the electrode joins the film's top to the next image's bottom, which shorts the capacitor. The cell's area is 52.8 Å², each plane has 4 of the film's cations, and the electrodes are strained onto it. The alloy is one ordered arrangement, with the same composition in every layer, so its gap can differ from a random alloy's. Unless a change is named, the film starts stoichiometric, with each face ending in half of a plane of O, one for each outermost cation. Polarisation is counted from the cubic fluorite's, with every O kept between its two planes of cations.", "method": "Plane-wave PAW DFT in VASP 6.6.1 at 520 eV, with 4 irreducible k-points, Gaussian smearing of 0.15 eV and no spin. For each face the learned potential PET-MAD proposed structures, from a basin-hopping search of the registry and the outermost atoms' places, at one orientation of the electrode. Where it found several low ones, they were ranked by three DFT steps each, in a film of 6 cation planes whose middle was held as in the bulk. The whole stack's atoms and its third cell vector were then relaxed in r²SCAN+rVV10, with PET-MAD proposing the steps. Every other method is a single point on that structure. In that relaxed stack PET-MAD tried 12 anions to take and 24 places for the atom. After three DFT steps its best starts had 0.16 eV, 0.75 eV, 0.00 eV and 0.00 eV over the one that was relaxed in r²SCAN+rVV10, as a neutral cell. The defect repeats every 53 Å² (1.9×10¹⁴ cm⁻²), with its nearest image 7.3 Å away. A defect can trade electrons with the electrodes, and a charged one is then a sheet of charge, which can cost more than a dilute one would. No atom enters or leaves the cell. Where atoms took each other's sites, the defect is given where it ended. The emptied site is carried with the cation planes beside it. The bands' shifts are those of the electrostatic potential at the cations. A barrier is the distance from the Fermi level to the film's band edge, extrapolated to its outermost cations along the straight line of the electrostatic potential at its middle's atoms, whose slope is the field. In a polar (001) fluorite that line is fitted with a tail from each face, which falls to 31% a plane, so its field is the one that the middle would have without the faces' distortions. r²SCAN+rVV10's edges are those of a crystal that repeats the film's middle, on a Γ-centred mesh and without spin–orbit coupling. A layer's offset is null where it lacks a fifth or more of the bulk's anions. The outermost layer has the O on both sides of the outermost cations.", "known_errors": "Against measurements of which electrode takes more oxygen from Hf₀.₅Zr₀.₅O₂, three of four pairs are in the right order, which just misses our mark. TiN rightly comes before RuO₂, Mo and Pt, but W wrongly comes after Pt, by 0.3 eV (9%). Faces of nearly the same energy can have very different barriers, and the search can miss a lower one. Between HfO₂, Hf₀.₅Zr₀.₅O₂ and ZrO₂ on one electrode, beyond the usual shift between those films, 30% of the barriers differed by over 0.25 eV (14% of their mean), and the worst by 2.5 eV, which can reverse the change on switching. So such a difference may come from the face that was found, and not from the film or electrode.", "numerical_checks": "The relaxation took 8 DFT points, and left a largest force of 0.033 eV/Å. A single point with spin ended with no moment over 0.05 µB.", "the_film's_bulk": {"lattice": "stress-free", "atoms_in_its_cell": 12, "that_cell's_r²SCAN+rVV10_edges_A": [5.245, 5.035, 5.057], "angles_deg": [90.0, 90.0, 90.0], "gaps_eV": {"r²SCAN+rVV10": 4.59, "PBEsol": 4.03, "LDA": 3.97, "RPBE": 4.14, "TASK": 5.33, "HSE06": 5.75}, "the_polar_phase's_r²SCAN+rVV10_polarisation_across_the_film_uC_per_cm2": 54.7, "its_PBEsol_optical_permittivity": 5.22}, "the_electrodes": {"crystal": "tetragonal WSi₂", "face": "Si-ended WSi₂(001)", "r²SCAN+rVV10_bulk_a_b_c_A": [3.205, 3.205, 7.793], "principal_strains_to_fit_the_film_percent": [3.5, -0.6], "atomic_planes": 9, "atoms_in_its_first_plane": {"Si": 5}}, "energy_to_make_it_eV": {"r²SCAN+rVV10": 3.82, "PBEsol": 3.47, "LDA": 3.38, "RPBE": 3.53, "the_methods_agree_in_sign": "yes", "PBEsol_on_a_finer_k-mesh": 3.46}, "without_the_defect": {"outcome": "It stays polar, with 115% of the bulk's polarisation across its middle.", "r²SCAN+rVV10_barriers_at_the_bottom_and_top_eV": {"for_electrons": [1.43, 2.33], "for_holes": [3.2, 2.3]}, "r²SCAN+rVV10_upward_field_MV_per_cm": 5.2}, "r²SCAN+rVV10_surroundings": {"the_emptied_site": {"height_above_the_bottom_cation_plane_A": -1.85, "its_nearest_atoms_before_A": "Si 1.71; Hf 2.08; W 2.32; O 2.62; O 2.66; Si 2.69; O 2.75; Si 2.78", "and_after_A": "Hf 2.26; Si 2.27; W 2.35; Si 2.53; O 2.55; O 2.58; Si 2.58; O 2.61"}, "the_moved_or_added_atom": {"height_above_the_bottom_cation_plane_A": -4.91, "its_nearest_atoms_A": "Si 1.81; Si 1.83; W 2.11; W 2.13; Si 2.49; Si 2.62; Si 2.74; Si 2.85", "Bader_charge_e": -1.59, "depth_past_the_electrode's_first_plane_of_metal_A": 2.17}, "electrons_that_the_electrode's_own_atoms_gain_at_the_bottom_and_top_by_Bader": [-0.36, 0.05], "cation_planes_from_the_bottom": {"height_A": [0.0, 2.5, 5.03, 7.55, 10.07, 12.58, 15.07, 17.48], "cations'_offset_above_their_layer's_anions_A": [null, 0.33, 0.34, 0.34, 0.34, 0.35, 0.36, null], "that_offset_in_the_bulk_A": [0.29, 0.29, 0.29, 0.29, 0.29, 0.29, 0.29, 0.29], "states_at_the_Fermi_level_per_eV_and_cation": [0.045, 0.0013, 0.0001, 1.1e-05, 2.5e-05, 0.00032, 0.0067, 0.08], "cations'_mean_Bader_charge_e": [2.51, 2.67, 2.67, 2.67, 2.67, 2.67, 2.66, 2.4], "that_offset_without_the_defect_A": [null, 0.31, 0.33, 0.33, 0.33, 0.34, 0.35, null], "the_defect's_shift_of_the_bands_against_the_Fermi_level_eV": [-0.16, -0.17, -0.14, -0.11, -0.08, -0.04, -0.02, -0.01]}}, "r²SCAN+rVV10_structure": {"formula": "O64Zr16Hf16Si30W15", "cell_A": [[5.247, 5.035, 0.0], [-5.244, 5.035, 0.0], [3.037, -1.051, 33.012]], "only_these_atoms_are_printed": "those within 4.5 Å of the defect", "the_emptied_site_x_y_z_A": [-0.17, 5.96, -1.85], "atoms_x_y_z_A": "W 1.15 3.67 -8.04; W 0.10 0.66 -8.04; Si -2.91 6.68 -6.87; Si -1.05 2.68 -6.79; Si 3.25 4.69 -6.78; Si 1.18 8.72 -6.77; Si 0.09 5.69 -6.76; Si 1.20 3.77 -5.53; Si 0.05 0.58 -5.49; Si -0.97 7.72 -5.42; Si -2.01 4.69 -5.42; Si 2.12 6.71 -5.42; O 0.85 2.09 -4.91; W 3.26 4.72 -4.25; W -1.09 2.61 -4.19; W 1.14 8.75 -4.18; W 0.12 5.66 -4.17; W -2.70 6.61 -3.76; Si 1.23 3.69 -2.87; Si -0.81 7.92 -2.79; Si -1.97 4.45 -2.79; Si 2.13 6.72 -2.76; Si 0.47 0.59 -2.52; O 1.21 3.84 -1.21; O -1.69 3.98 -1.19; O -0.98 8.28 -1.15; Zr 2.52 7.45 -0.07; Zr 2.54 2.52 -0.03; Hf -0.14 9.90 0.04; Hf -0.14 4.76 0.06; O 0.77 6.50 0.59; O 3.40 5.80 0.61; O -1.82 5.88 0.68; O -3.83 3.87 1.03; O -1.17 3.40 1.21; O 1.42 3.87 1.25; O -1.23 8.49 1.27"}, "notes_on_the_results": {"doubts": ["At one face or both, the electrode's atoms moved by a median of up to 0.4 Å against the film, so the energy includes its sliding or rearranging."]}, "run_times": ["r²SCAN+rVV10 relaxation of the film's bulk crystal in VASP (12 atoms): 974 s on 32 vCPUs (AMD EPYC).", "r²SCAN+rVV10, PBEsol, LDA, RPBE, TASK band edges of the film's bulk crystal in VASP (12 atoms): 110 s on 32 vCPUs (AMD EPYC).", "HSE06 band edges of the film's bulk crystal in VASP (12 atoms): 2,856 s on 32 vCPUs (AMD EPYC).", "r²SCAN+rVV10 Berry phases and PBEsol optical permittivity of the film's bulk crystal in VASP (12 atoms): 1,084 s on 32 vCPUs (AMD EPYC).", "r²SCAN+rVV10 relaxation of an electrode's bulk crystal in VASP (6 atoms): 1,018 s on 16 vCPUs (AMD EPYC).", "search for an interface's structure with the learned potential PET-MAD, 2 runs (93 atoms): 407 to 409 s each on 32 vCPUs (AMD EPYC, Intel Xeon).", "first relaxation of a capacitor with the learned potential PET-MAD, 8 runs (117 to 141 atoms): 15 to 32 s each on 8 vCPUs (AMD EPYC, Intel Xeon).", "r²SCAN+rVV10 relaxation of a capacitor in VASP, with steps from PET-MAD, 13 runs (117 to 141 atoms): 1,363 to 8,036 s each on 32 vCPUs (AMD EPYC, Intel Xeon).", "search for a defect's site with the learned potential PET-MAD, 3 runs (141 atoms): 283 to 368 s each on 32 vCPUs (AMD EPYC).", "r²SCAN+rVV10 single point of a capacitor in VASP, with Bader charges by critic2, 2 runs (141 atoms): 971 to 1,369 s each on 32 vCPUs (AMD EPYC).", "PBEsol, LDA, RPBE single points of a capacitor in VASP, 2 runs (141 atoms): 1,129 to 1,208 s each on 32 vCPUs (AMD EPYC).", "PBEsol single point of a capacitor in VASP, 2 runs (141 atoms): 605 to 697 s each on 32 vCPUs (AMD EPYC, Intel Xeon).", "r²SCAN+rVV10 single point of a capacitor with spin in VASP, 2 runs (141 atoms): 2,514 to 3,667 s each on 32 vCPUs (AMD EPYC).", "TASK single point of a capacitor in VASP (141 atoms): 1,273 s on 32 vCPUs (AMD EPYC).", "r²SCAN+rVV10 band edges and Berry phase of a crystal that repeats the film's middle in VASP (12 atoms): 183 s on 32 vCPUs (AMD EPYC)."]}